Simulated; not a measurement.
{"formula": "Rb3AuAt2", "space_group": "Immm", "property": "orbital make-up of the electronic states", "method": {"name": "r²SCAN+rVV10, with Löwdin's projections of the states", "program": "our DFT code", "known_error": "In our tests on 61 crystals, our DFT code and VASP agreed within 0.05 eV on a centre and 1 point on a share nine times in ten, but another choice of orbitals often changes a share by 10 to 60% of itself, and typically moves a centre by 0.1 eV, or by 0.3 for an early metal's d and 0.7 for a metal's p."}, "notes": ["Our DFT code projects the states on free atoms' orbitals, made orthogonal by Löwdin's method, and our own script averages over energy, so counts and shares are approximate.", "A shell's centre is the mean energy of the middle 80% of its filled states, over all its element's atoms, and its marks are the means around their 10% and 90% points. Its count includes its share of the bonds, so a formally empty shell has one too.", "Energies are from the valence-band top, and states are counted down to −12 eV, or −17 for Rb 4p and At 6p. A shell may have gaps between its marks, so its centre is a mean and needn't be a level. Weight in a distant band can pull a mark far out, and the centre too.", "The shares of the highest filled and the lowest empty state are means over any states that are degenerate with them. Those within 0.3 eV can differ, since a flatter band nearby can outweigh that state.", "These states are calculated without spin–orbit coupling, which would split At 6p, Au 5d and Rb 4p.", "The remaining notes are on the crystal's structure and ground state.", "Nearly all the compounds of At from which the hull is built are copies of like elements' compounds, so a missing competing phase is likelier than usual.", "Spin–orbit coupling, left out unless a result names it, is strong in At. In our r²SCAN tests it raised four astatides' formation energies by 0.2 eV per At atom, lowered KAtF₄'s by as much, and narrowed the astatides' gaps by up to 0.9 eV.", "The gap in r²SCAN+rVV10 is typically 20 to 30% too narrow, by our tests.", "With spin–orbit coupling a gap in r²SCAN+rVV10 is usually too narrow, so it needn't be nearer the real one than the gap without."], "caution": "Some of these results are doubtful; see the notes after them.", "values": {"filled_shells": {"Rb 4p": {"electrons_per_atom": 6.0, "centre_eV": -9.85, "lower_mark_eV": -9.9, "upper_mark_eV": -9.8}, "Au 5d": {"electrons_per_atom": 10.0, "centre_eV": -0.93, "lower_mark_eV": -1.0, "upper_mark_eV": -0.8}, "At 6p": {"electrons_per_atom": 5.7, "centre_eV": -0.59, "lower_mark_eV": -1.1, "upper_mark_eV": -0.2}}, "shares_within_0.3_eV_of_the_valence_band_top_percent": {"At 6p": 51, "Au 5d": 1, "the rest": 48}, "shares_within_0.3_eV_of_the_conduction_band_bottom_percent": {"At 6p": 5, "the rest": 95}, "shares_of_the_highest_filled_state_percent": {"the rest": 100}, "shares_of_the_lowest_empty_state_percent": {"At 6p": 5, "the rest": 95}}, "structure": {"cell": {"a": 5.132, "b": 7.307, "c": 15.424}, "sites": [["Rb", "2a", 0, 0, 0], ["Rb", "4i", 0, 0, 0.3473], ["Au", "2d", 0.5, 0, 0.5], ["At", "4j", 0.5, 0, 0.1715]], "relaxed_in": "r²SCAN+rVV10", "starting_structure": "a guess, made by putting other elements into another crystal's structure, with its cell estimated from like compounds, by learned potentials and a fit to DFT's volumes"}, "ground_state": {"method": "r²SCAN+rVV10", "program": "our DFT code", "energy_above_hull_meV_per_atom": 50, "magnetic_order": "none"}, "notes_on_the_results": {"notes": ["The highest energy at which Rb 4p holds most of the states is −9.71 eV, and the next band begins 8.35 eV above that.", "The rest of the states lies in shells that aren't named, such as most elements' outer s, or in no orbital, as between the atoms. At the valence-band top and conduction-band bottom it is so large that the named shells are a poor description. Most metals' empty p shells aren't projected on, so their neighbours' counts and shares take in part of that weight."]}, "run_times": {"this_property": ["Our DFT code, r²SCAN+rVV10 single point with density of states (6 atoms, 5×5×5 k-mesh, 12×12×12 k-mesh for the density of states): 52 s on 16 vCPUs (Intel Xeon)."]}}